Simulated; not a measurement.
{"material": "amorphous Si₅₆Y₄₄ oxynitride with 27% N", "family": "silicate, aluminate and oxynitride glasses", "design": {"Al": 0, "Mg": 0, "Sr": 0, "La": 0, "Y": 44, "Sc": 0, "Ta": 0, "Ti": 0, "nitrogen": 27}, "nominal_atomic_percent": {"Si": 21.8, "Y": 17.13, "O": 44.58, "N": 16.49}, "method": "One small cell of this glass, which a learned potential quenched from the melt. r²SCAN in the DFT code relaxed the atoms without spin, in a cell whose volume the potential had set, and HSE06 was run on the result. A gap lies between a cell's highest filled and lowest empty levels at Γ, so tail and defect states count. The formation energy is from the elements' crystals and O₂ and N₂ molecules, with no correction. The quench is many orders of magnitude faster than any real melt's, and the glass has no hydrogen or pores, so a deposited film may be denser or lighter. This composition may crystallise, unmix or lose nitrogen when it is really melted.", "check_against_measurements": "None of these values has been checked against measurements.", "atoms_in_the_cell": {"N": 13, "O": 34, "Si": 17, "Y": 13}, "shows_crystalline_order": false, "formation_energy_ev_per_atom": -2.754, "r2scan_gap_ev": 3.685, "hse06_gap_ev": 4.579, "relaxation": {"converged": true, "steps": 6, "energy_change_ev": -0.09, "largest_force_left_ev_per_angstrom": 0.043}, "structure_from_the_learned_potential": {"cubic_cell_side_angstrom": 10.02, "positions_angstrom": {"N": [[8.75, 1.145, 4.352], [7.426, 6.543, 6.54], [8.687, 5.863, 4.366], [0.252, 9.011, 1.711], [5.33, 1.507, 1.035], [5.024, 2.362, 6.388], [6.987, 9.656, 5.916], [2.512, 2.837, 5.116], [3.122, 9.727, 1.401], [8.012, 4.38, 1.87], [8.055, 8.536, 8.265], [2.717, 0.828, 7.095], [5.375, 4.313, 0.932]], "O": [[0.092, 6.882, 7.094], [6.19, 6.4, 2.666], [4.455, 4.908, 5.374], [2.539, 7.217, 1.653], [2.336, 5.005, 0.035], [7.133, 6.389, 0.326], [1.116, 0.335, 9.117], [9.297, 4.3, 6.563], [3.243, 1.85, 9.489], [2.102, 8.702, 3.706], [9.394, 0.848, 6.827], [2.4, 5.313, 3.787], [5.565, 4.621, 7.765], [0.146, 5.911, 2.173], [0.042, 3.62, 3.507], [2.021, 5.296, 6.25], [6.392, 9.712, 2.893], [1.008, 2.784, 8.044], [3.948, 0.416, 4.831], [3.328, 2.587, 1.905], [9.444, 5.168, 9.675], [2.724, 8.155, 6.019], [7.994, 0.739, 1.014], [6.054, 8.985, 0.449], [5.238, 8.67, 7.716], [5.515, 2.948, 3.405], [7.893, 3.048, 9.393], [6.95, 4.009, 5.575], [1.45, 7.295, 9.247], [4.641, 8.023, 4.116], [9.207, 8.503, 5.506], [6.768, 0.873, 8.369], [4.04, 7.102, 9.595], [0.027, 2.823, 0.867]], "Si": [[6.49, 0.229, 1.326], [9.149, 4.942, 3.044], [1.974, 1.529, 8.412], [1.854, 8.782, 2.032], [8.127, 5.143, 5.803], [8.701, 7.632, 6.966], [3.42, 8.866, 4.731], [8.828, 3.864, 0.418], [5.024, 3.022, 1.918], [2.887, 4.491, 5.115], [5.453, 3.986, 6.251], [3.608, 1.21, 0.958], [3.513, 1.697, 5.907], [6.615, 5.329, 1.491], [6.673, 9.472, 7.598], [2.603, 6.584, 0.118], [8.631, 0.062, 5.623]], "Y": [[8.982, 1.049, 8.974], [2.928, 8.8, 8.083], [4.788, 7.93, 1.802], [1.007, 6.886, 4.961], [1.74, 4.211, 2.02], [6.84, 7.621, 4.46], [9.637, 1.067, 2.35], [6.291, 1.361, 4.55], [5.733, 2.719, 8.937], [9.338, 7.344, 0.417], [6.049, 6.715, 8.505], [0.9, 5.024, 8.104], [0.261, 2.58, 5.636]]}}, "structure_relaxed_by_dft": {"cubic_cell_side_angstrom": 10.02, "positions_angstrom": {"N": [[8.753, 1.123, 4.326], [7.435, 6.534, 6.563], [8.692, 5.853, 4.37], [0.24, 8.965, 1.734], [5.344, 1.524, 1.027], [5.037, 2.359, 6.388], [6.991, 9.645, 5.919], [2.533, 2.861, 5.119], [3.108, 9.755, 1.432], [8.006, 4.36, 1.879], [8.072, 8.548, 8.277], [2.714, 0.837, 7.084], [5.365, 4.344, 0.933]], "O": [[0.089, 6.875, 7.089], [6.23, 6.403, 2.694], [4.461, 4.916, 5.392], [2.544, 7.23, 1.647], [2.315, 5.022, 0.056], [7.136, 6.391, 0.341], [1.121, 0.334, 9.095], [9.296, 4.289, 6.572], [3.25, 1.832, 9.476], [2.104, 8.7, 3.713], [9.405, 0.848, 6.811], [2.423, 5.34, 3.785], [5.576, 4.616, 7.762], [0.146, 5.885, 2.173], [0.053, 3.615, 3.514], [2.0, 5.307, 6.228], [6.342, 9.712, 2.857], [1.029, 2.793, 8.041], [3.95, 0.423, 4.827], [3.333, 2.6, 1.905], [9.423, 5.162, 9.674], [2.738, 8.166, 6.018], [7.99, 0.695, 0.986], [6.007, 8.977, 0.426], [5.243, 8.663, 7.727], [5.536, 2.972, 3.401], [7.878, 3.044, 9.397], [6.957, 4.011, 5.563], [1.436, 7.308, 9.26], [4.648, 8.024, 4.131], [9.207, 8.496, 5.523], [6.761, 0.867, 8.369], [4.023, 7.111, 9.58], [0.019, 2.818, 0.868]], "Si": [[6.476, 0.217, 1.295], [9.145, 4.92, 3.047], [1.972, 1.527, 8.405], [1.856, 8.778, 2.034], [8.131, 5.138, 5.813], [8.698, 7.635, 6.98], [3.43, 8.879, 4.73], [8.82, 3.853, 0.422], [5.027, 3.04, 1.921], [2.901, 4.516, 5.111], [5.466, 3.982, 6.244], [3.62, 1.224, 0.959], [3.524, 1.706, 5.897], [6.622, 5.329, 1.508], [6.67, 9.466, 7.598], [2.597, 6.595, 0.117], [8.634, 0.061, 5.613]], "Y": [[8.98, 1.061, 8.945], [2.918, 8.816, 8.068], [4.802, 7.938, 1.828], [0.994, 6.881, 4.95], [1.735, 4.225, 2.046], [6.84, 7.601, 4.496], [9.616, 1.051, 2.325], [6.301, 1.353, 4.529], [5.71, 2.708, 8.927], [9.333, 7.334, 0.426], [6.038, 6.691, 8.527], [0.889, 5.029, 8.102], [0.276, 2.579, 5.628]]}}, "run_times": ["a learned potential's quench at 7 K/ps in LAMMPS, 4 melts to a run, 4 runs (398 to 401 atoms): 3,774 to 4,064 s each on 4 vCPUs (AMD EPYC).", "a learned potential's quench of 6 small cells in LAMMPS (77 atoms): 192 s on 4 vCPUs (AMD EPYC).", "r²SCAN relaxation, 6 runs (77 to 82 atoms): 32 to 206 s each on 16 vCPUs (Intel Xeon).", "r²SCAN single point, 6 runs (77 to 82 atoms): 10 to 16 s each on 16 vCPUs (Intel Xeon).", "HSE06 single point, 6 runs (77 to 82 atoms): 18 to 51 s each on 16 vCPUs (Intel Xeon)."]}